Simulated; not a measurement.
{"material": "amorphous As₃₈Ge₁₃Te₄₉", "family": "chalcogenide glasses", "design": {"Ge": 13, "As": 38, "Sb": 0, "Si": 0, "Ga": 0, "chalcogens": {"Te": 100}}, "nominal_atomic_percent": {"As": 38, "Ge": 13, "Te": 49.0}, "method": "One small cell of this glass, which a learned potential quenched from the melt. r²SCAN-D3 in the DFT code relaxed the atoms without spin, in a cell whose volume the potential had set, and HSE06 was run on the result. A gap lies between a cell's highest filled and lowest empty levels at Γ. The gap without tail states leaves about four orbitals per hundred atoms out of each band. The formation energy is from the elements' crystals, with no correction. The quench is many orders of magnitude faster than any real melt's, and the glass has no hydrogen or pores, so a deposited film may be denser or lighter. This composition may crystallise or unmix when it is really melted. In tests r²SCAN-D3 lowered the potential's resting cells by 20 to 75 meV/atom, so the potential's structures are approximate.", "check_against_measurements": "None of these values has been checked against measurements.", "atoms_in_the_cell": {"As": 30, "Ge": 10, "Te": 39}, "shows_crystalline_order": false, "formation_energy_ev_per_atom": 0.102, "r2scan_gap_ev": 0.167, "r2scan_gap_without_tail_states_ev": 0.947, "hse06_gap_ev": 0.348, "hse06_gap_without_tail_states_ev": 1.276, "relaxation": {"converged": true, "steps": 12, "energy_change_ev": -1.781, "largest_force_left_ev_per_angstrom": 0.058}, "structure_from_the_learned_potential": {"cubic_cell_side_angstrom": 13.663, "positions_angstrom": {"As": [[6.175, 3.972, 4.097], [13.162, 3.867, 5.215], [1.705, 5.508, 3.152], [9.387, 7.523, 9.357], [10.539, 6.851, 11.482], [11.155, 9.201, 8.819], [7.955, 9.182, 10.561], [13.389, 4.031, 2.722], [2.454, 2.283, 0.695], [3.289, 10.288, 2.984], [2.083, 12.459, 2.986], [6.699, 0.874, 13.069], [5.191, 7.685, 13.404], [8.749, 5.832, 12.895], [1.58, 5.182, 5.617], [3.76, 6.909, 10.081], [3.279, 6.409, 12.479], [10.255, 10.064, 6.652], [10.686, 13.078, 8.192], [4.475, 10.073, 13.388], [3.712, 10.159, 11.008], [11.034, 13.152, 2.112], [3.074, 3.179, 5.894], [1.002, 11.204, 0.072], [5.078, 0.817, 3.549], [3.909, 3.036, 3.564], [5.273, 7.572, 4.215], [9.739, 6.983, 1.282], [0.676, 1.747, 2.398], [2.403, 9.328, 0.889]], "Ge": [[1.718, 9.254, 4.587], [7.972, 10.82, 7.222], [9.713, 12.68, 0.042], [3.394, 3.172, 10.708], [12.525, 10.023, 0.379], [8.768, 0.39, 4.353], [7.492, 8.794, 4.064], [7.041, 7.257, 11.811], [1.3, 10.28, 11.506], [3.476, 13.638, 8.529]], "Te": [[13.063, 7.442, 0.147], [10.735, 1.257, 6.163], [4.701, 4.19, 12.768], [10.67, 10.67, 12.331], [11.564, 4.562, 10.706], [9.541, 2.346, 2.488], [6.12, 5.732, 9.894], [6.336, 9.243, 8.495], [11.937, 10.72, 2.817], [9.255, 1.03, 12.057], [9.385, 5.368, 3.332], [2.234, 4.965, 9.195], [9.064, 3.258, 7.186], [12.947, 7.568, 7.765], [8.164, 9.066, 1.541], [3.663, 13.585, 1.109], [9.49, 7.818, 5.439], [4.06, 12.741, 11.047], [0.044, 7.573, 3.495], [1.793, 10.507, 8.037], [0.236, 11.053, 5.767], [3.287, 8.424, 6.494], [5.142, 1.996, 9.188], [0.922, 1.613, 5.678], [12.783, 0.698, 0.528], [1.466, 1.836, 11.888], [5.469, 6.108, 2.028], [6.766, 1.793, 5.732], [7.092, 2.778, 1.201], [11.577, 0.944, 10.157], [3.528, 13.084, 5.122], [0.323, 7.88, 11.199], [0.031, 11.845, 9.886], [5.703, 5.7, 6.009], [11.481, 5.124, 7.982], [1.046, 1.378, 8.587], [7.235, 12.34, 0.766], [6.927, 11.23, 4.869], [8.106, 12.986, 8.638]]}}, "structure_relaxed_by_dft": {"cubic_cell_side_angstrom": 13.663, "positions_angstrom": {"As": [[6.058, 4.08, 3.83], [13.33, 3.843, 5.344], [1.65, 5.585, 3.119], [9.274, 7.515, 9.472], [10.461, 6.998, 11.599], [11.04, 9.201, 8.791], [7.976, 9.329, 10.616], [13.369, 3.986, 2.819], [2.474, 2.156, 0.613], [3.304, 10.233, 2.898], [2.136, 12.409, 2.884], [6.664, 0.698, 13.066], [5.088, 7.692, 13.47], [8.657, 5.931, 12.962], [1.775, 5.186, 5.588], [3.71, 6.868, 10.127], [3.218, 6.388, 12.552], [10.192, 9.802, 6.543], [10.786, 13.138, 8.182], [4.34, 10.07, 13.331], [3.584, 10.135, 11.018], [10.952, 13.119, 1.954], [3.284, 3.218, 5.823], [0.95, 11.044, 0.063], [5.156, 0.808, 3.616], [3.899, 2.947, 3.457], [4.902, 7.575, 4.209], [9.73, 7.143, 1.262], [0.683, 1.719, 2.312], [2.343, 9.191, 0.873]], "Ge": [[1.815, 9.283, 4.656], [8.064, 10.841, 7.256], [9.708, 12.58, 13.493], [3.447, 3.187, 10.81], [12.549, 9.81, 0.471], [8.729, 0.7, 4.176], [7.142, 8.842, 4.211], [6.966, 7.394, 11.852], [1.167, 10.071, 11.484], [3.778, 13.615, 8.335]], "Te": [[13.185, 7.292, 0.306], [10.682, 1.377, 6.104], [4.696, 4.238, 12.858], [10.835, 10.551, 12.273], [11.568, 4.747, 10.77], [9.541, 2.764, 2.24], [6.131, 5.858, 9.894], [6.285, 9.483, 8.55], [11.65, 10.715, 2.762], [9.194, 0.967, 11.864], [9.492, 5.419, 3.313], [2.372, 4.856, 9.13], [9.311, 3.373, 7.326], [13.157, 7.821, 8.022], [7.91, 9.036, 1.717], [3.69, 13.428, 0.964], [8.949, 7.609, 5.716], [4.157, 12.751, 10.85], [13.658, 7.498, 3.929], [1.883, 11.004, 7.982], [0.271, 11.158, 5.688], [3.601, 8.665, 6.445], [5.35, 1.883, 9.666], [1.135, 1.558, 5.649], [12.801, 0.636, 0.522], [1.341, 2.014, 11.869], [5.958, 5.96, 1.939], [6.698, 1.726, 5.676], [6.904, 2.449, 1.342], [11.589, 0.995, 10.092], [3.528, 13.033, 5.11], [0.075, 7.689, 11.102], [0.086, 11.842, 9.939], [5.42, 5.624, 5.882], [11.521, 5.234, 8.08], [1.24, 1.287, 8.468], [7.246, 12.071, 0.5], [7.059, 11.38, 4.916], [8.297, 12.885, 8.836]]}}, "run_times": ["a learned potential's quench at 0.5 K/ps in LAMMPS, 4 melts to a run, 4 runs (400 atoms): 4,374 to 6,555 s each on 4 vCPUs (AMD EPYC, Intel Xeon).", "a learned potential's quench of 6 small cells in LAMMPS (79 atoms): 170 s on 4 vCPUs (Intel Xeon).", "r²SCAN-D3 relaxation, 6 runs (78 to 80 atoms): 113 to 509 s each on 16 vCPUs (AMD EPYC, Intel Xeon).", "r²SCAN-D3 single point, 6 runs (78 to 80 atoms): 14 to 33 s each on 16 vCPUs (AMD EPYC, Intel Xeon).", "HSE06 single point, 6 runs (78 to 80 atoms): 34 to 54 s each on 16 vCPUs (AMD EPYC, Intel Xeon)."]}